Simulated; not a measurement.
{"formula": "La4As2S9", "space_group": "Pbcn", "property": "Bader charges", "method": {"name": "r²SCAN+rVV10, with Bader's analysis of the density", "program": "our DFT code", "known_error": "In our tests on over 100 crystals, our DFT code's and VASP's mean charges of an element differed by 0.01 e in the median, and by about 0.3 e at most, in perchlorates, where our DFT code's match a calculation with all the electrons."}, "notes": ["Sites are numbered by element in the order of the structure's list, and are given only where an element's atoms differ by 0.05 e or more.", "A Bader charge is not an oxidation state: in a salt it's usually smaller, and in an alloy it also counts how the atoms share the space.", "Our own script averages the atoms' charges, and gives any maximum of the density on a bond between two like atoms of a non-metal or metalloid to those atoms.", "The remaining notes are on the crystal's structure and ground state.", "The gap in r²SCAN+rVV10 is typically 20 to 30% too narrow, by our tests."], "structure": {"cell": {"a": 29.626, "b": 7.102, "c": 7.155}, "sites": [["La", "8d", 0.0565, 0.2048, 0.0435], ["La", "8d", 0.2066, 0.2941, 0.3156], ["As", "8d", 0.0956, 0.3048, 0.5694], ["S", "4c", 0, 0.9382, 0.25], ["S", "8d", 0.0405, 0.4158, 0.3852], ["S", "8d", 0.1196, 0.0758, 0.369], ["S", "8d", 0.1429, 0.4492, 0.0185], ["S", "8d", 0.2361, 0.0006, 0.0672]], "relaxed_in": "r²SCAN+rVV10", "starting_structure": "a guess, made by putting other elements into another crystal's structure, and relaxing or resizing it with learned potentials"}, "values": {"mean_charges_e": {"La": 1.94, "As": 0.8, "S": -1.04}, "charges_of_unlike_sites_e": {"S1": -1.24, "S2": -0.9, "S3": -0.95, "S4": -0.95, "S5": -1.26}, "mean_basin_volumes_Å3": {"La": 20.8, "As": 19.1, "S": 28.3}}, "ground_state": {"method": "r²SCAN+rVV10", "program": "our DFT code", "energy_above_hull_meV_per_atom": 0, "magnetic_order": "none"}, "run_times": {"this_property": ["Our DFT code, r²SCAN+rVV10 single point with Bader charges (60 atoms, 30 k-points): 67 s on 16 vCPUs (AMD EPYC)."]}}